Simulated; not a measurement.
{"property": "how strain changes a point defect's energies", "host": "bixbyite In2O3", "formula": "In2O3", "defect": "F on a site of O paired with a vacancy of In", "symbol": "F_O–v_In", "method": "Plane-wave PAW DFT, in a supercell of 160 sites with one k-point away from Γ, Gaussian smearing of 0.01 eV and no symmetry, at 0 K and without vibrations, dispersion or spin–orbit coupling. Each charge starts from its own lowest site, structure and spin, which a search of many sites, rebonded shapes and random moves had found in r²SCAN and HSE06, without strain and with an older build. HSE06 relaxed the atoms to 0.005 eV/Å without strain, and to 0.01 at each strain of the series. DD-r²SCAN and r²SCAN each moved the atoms again, without strain. Each method has its own lattice and elastic constants, and its cutoff's middle is 510 eV in HSE06, 570 eV in DD-r²SCAN and 570 eV in r²SCAN. DD-r²SCAN is a dielectric-dependent global hybrid on r²SCAN, whose 23.2% of exact exchange is the inverse of r²SCAN's optical permittivity. Each relaxed cell was searched for lower electronic states. A strained one starts from the unstrained structure and magnetic order, so another form may come lower under strain. Dipoles come from the stress less the perfect supercell's, averaged over the defect's own symmetry. Charged formation energies have Kumagai and Oba's correction, with r²SCAN's static permittivity and its slope in the strain. Their dipoles take the band edge's own slope, in place of the program's estimated offset.", "known_error": "Against measurements, and as a share of their mean size, HSE06 missed the volumes of 12 dopants in Si, Ge, GaAs and diamond by 20% on average, the pressure shifts of 16 levels in Si, Ge, GaAs and InP by 19%, and the traceless dipoles of 6 defects in Si and diamond by 26%, with every clear sign right. Most of those levels' shifts are largely the band's own. No other host was checked, and so no oxide or nitride.", "definitions": "Strain and stress are positive in tension. The conventional cell's a lies along x and its b in the plane of x and y, and tensors are listed as xx, yy, zz, yz, xz and xy. The elastic dipole is minus the formation energy's slope in the strain, with the atoms' chemical potentials fixed. The relaxation volume is that energy's slope in the pressure, where 1 Å³ is 6.24 meV/GPa. It's the crystal's change of volume at a fixed number of sites. An atom's listed neighbours are only its nearest, and may leave out bonds that are over about a tenth longer. So these volumes and the series leave out the new site that a vacancy's atom may take elsewhere, which its formation volume and enthalpy would include. A charged defect's values depend on where its electrons go, and have the Fermi level tied to the valence band's top unless they name the conduction band. Where a strain splits either edge, dipoles and slopes take its mean, while the series takes the highest valence state and the lowest conduction one. Under biaxial strain the crystal is a film on the named plane with a free face, and under uniaxial stress a bar along the named direction with free sides, both by linear elasticity. Slopes are for the printed orientation under each equivalent plane or direction. The series takes at each sign the one that lowers the energy most, as if the defect could turn. The values hold only for the printed form and its copies under the host's symmetry. Any form on an unlike site or along an unlike bond wasn't strained, though it can lie close in energy and have slopes of the other sign.", "notes": ["By the search it can also take the charge +1 and +2, at which it wasn't strained."], "host_crystal": {"space_group": "Ia-3", "a_b_c_Å": {"HSE06": [10.139, 10.139, 10.139], "DD-r²SCAN": [10.079, 10.079, 10.079], "r²SCAN": [10.157, 10.157, 10.157]}, "volume_per_atom_Å3": {"HSE06": 13.03, "DD-r²SCAN": 12.8, "r²SCAN": 13.1}, "bulk_modulus_GPa": {"HSE06": 171, "DD-r²SCAN": 186, "r²SCAN": 169}, "elastic_constants_in_HSE06_GPa": {"C11": 260, "C12": 127, "C44": 67}, "band_gap_eV": {"HSE06": 2.64, "DD-r²SCAN": 3.67, "r²SCAN": 1.67}, "gap_under_pressure_meV_per_GPa": {"HSE06": 37.1, "DD-r²SCAN": 35.6, "r²SCAN": 33.7}, "dipole_to_add_per_unit_charge_for_the_conduction_band_in_HSE06_eV": [6.3, 6.3, 6.3, 0.0, 0.0, 0.0]}, "states": [{"charge": -2, "net_spin_μB": 0, "structure_in_HSE06": {"point_group_within_0.1_Å": "1", "in_words": "One F has 3 In at 2.15 to 2.35 Å, and lies 0.23 Å from a site of O, which in the perfect crystal has 4 neighbours at a mean 2.18 Å. A site of In, which in the perfect crystal has 6 neighbours at a mean 2.18 Å, is empty, with 1 F at 2.37 Å and 5 O at 2.42 to 2.47 Å from its middle. The host's other largest moves are O by 0.30 Å.", "nearest_atoms_Å": ["F 0.82 -0.53 -0.68", "In 1.76 0.58 -2.25", "In 1.39 -2.06 0.81", "In -0.87 -1.68 -1.84", "O -2.25 -1.04 -0.47", "O 0.66 2.12 1.83", "O -2.41 1.70 2.14", "O 0.36 -0.96 2.25", "O -1.97 2.00 -0.93"]}, "Bader_charges_and_volumes_in_HSE06": "F -0.80 e and 14.6 Å³; the perfect host's In +1.97 e and 12.1 Å³; the perfect host's O -1.32 e and 13.6 Å³", "elastic_dipole_eV": {"HSE06": [8.6, 7.3, 7.1, -2.3, -1.3, 1.9], "DD-r²SCAN": [8.6, 7.3, 7.0, -2.6, -1.6, 2.3], "r²SCAN": [7.0, 5.9, 5.6, -2.4, -1.4, 2.1]}, "relaxation_volume_Å3": {"HSE06": 7.2, "DD-r²SCAN": 6.5, "r²SCAN": 5.8}, "relaxation_volume_with_the_Fermi_level_at_the_conduction_band_Å3": {"HSE06": -4.7, "DD-r²SCAN": -4.8, "r²SCAN": -5.0}, "slopes_of_the_formation_energy": {"meV_per_%_of_biaxial_strain": {"(0 0 1)": {"HSE06": -90, "DD-r²SCAN": -88, "r²SCAN": -74}, "(0 1 0)": {"HSE06": -86, "DD-r²SCAN": -82, "r²SCAN": -67}, "(1 0 0)": {"HSE06": -61, "DD-r²SCAN": -56, "r²SCAN": -44}}, "meV_per_%_of_strain_under_uniaxial_stress": {"[1 1 0]": {"HSE06": -56, "DD-r²SCAN": -60, "r²SCAN": -53}, "[1 -1 0]": {"HSE06": -5, "DD-r²SCAN": 0, "r²SCAN": 2}, "[1 0 -1]": {"HSE06": -46, "DD-r²SCAN": -49, "r²SCAN": -42}, "[1 0 1]": {"HSE06": -12, "DD-r²SCAN": -7, "r²SCAN": -4}, "[0 1 -1]": {"HSE06": -52, "DD-r²SCAN": -53, "r²SCAN": -46}, "[0 1 1]": {"HSE06": 10, "DD-r²SCAN": 15, "r²SCAN": 17}}}}], "agreement_of_the_methods": "Each of the defect's volumes and slopes has 3 methods. Of the 10 that aren't close to zero, they agree on every sign, and their range is a median 19% of the largest size.", "series_in_HSE06": {"hydrostatic_pressure": {"volume_change_%": [-1.5, 0.0, 1.5], "pressure_GPa": [2.66, 0.0, -2.47], "band_gap_eV": [2.734, 2.637, 2.543], "charge_-2": {"change_in_formation_energy_meV": [107, 0, -124], "mean_distance_from_F_to_its_3_nearest_In_Å": [2.225, 2.237, 2.249], "mean_distance_from_an_empty_site_of_In_to_its_neighbours_Å": [2.405, 2.44, 2.473]}}, "biaxial_strain_on_(0 0 1)_unless_another_is_named": {"strain_%": [-2.0, -1.0, 0.0, 1.0, 2.0], "stress_GPa": [-5.54, -2.7, 0.0, 2.56, 4.99], "volume_change_per_unit_strain": 1.02, "band_gap_eV": [2.72, 2.685, 2.637, 2.558, 2.467], "rise_of_the_valence_top_beyond_its_mean_slope_meV": [38, 15, 0, 13, 33], "charge_-2": {"plane": ["(1 0 0)", "(1 0 0)", null, "(0 0 1)", "(0 0 1)"], "change_in_formation_energy_meV": [-19, 14, 0, -130, -304], "mean_distance_from_F_to_its_3_nearest_In_Å": [2.233, 2.235, 2.237, 2.247, 2.257], "mean_distance_from_an_empty_site_of_In_to_its_neighbours_Å": [2.396, 2.417, 2.44, 2.463, 2.488]}}, "uniaxial_stress_along_[1 1 0]_unless_another_is_named": {"strain_%": [-1.0, 0.0, 1.0], "stress_GPa": [-1.81, 0.0, 1.74], "volume_change_per_unit_strain": 0.35, "band_gap_eV": [2.654, 2.637, 2.612], "rise_of_the_valence_top_beyond_its_mean_slope_meV": [5, 0, 3], "charge_-2": {"direction": ["[0 1 1]", null, "[1 1 0]"], "change_in_formation_energy_meV": [-27, 0, -67], "mean_distance_from_F_to_its_3_nearest_In_Å": [2.239, 2.237, 2.245], "mean_distance_from_an_empty_site_of_In_to_its_neighbours_Å": [2.433, 2.44, 2.449]}}}, "run_times": ["HSE06 relaxation and search for lower states of the perfect supercell, in the DFT code (160 atoms): 33 s on one H200.", "HSE06 relaxation and search for lower states, in the DFT code (159 atoms): 30 s on one H200.", "HSE06 relaxations and searches for lower states under strain of the perfect supercell, in the DFT code (160 atoms): 53 s on one H100.", "HSE06 relaxations and searches for lower states under strain of the perfect supercell, in the DFT code, 4 runs (160 atoms): 56 to 116 s each on one H200.", "HSE06 relaxations and searches for lower states under strain, in the DFT code (159 atoms): 210 s on one H200.", "DD-r²SCAN relaxation and search for lower states of the perfect supercell, in the DFT code (160 atoms): 50 s on one H100.", "DD-r²SCAN relaxation and search for lower states, in the DFT code (159 atoms): 109 s on one H200.", "r²SCAN relaxation and search for lower states of the perfect supercell, in the DFT code (160 atoms): 91 s on 16 vCPUs (AMD EPYC).", "r²SCAN relaxation and search for lower states, in the DFT code (159 atoms): 136 s on 16 vCPUs (AMD EPYC)."]}